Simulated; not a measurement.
{"material": "P-3m1 GeSb₄Te₇(0001) on P2₁/c LaVO₄(001)", "family": "junctions of semiconductors and insulators", "design": {"substrate": "LaVO4", "film": "GeSb4Te7", "fit": 1}, "method": "Our DFT code. r²SCAN+rVV10 with PAW at 480 eV and a dipole correction, on two stoichiometric slabs that meet at one interface, in vacuum. A metal's slab is about 12 Å thick, and another's about 18 to 22 Å, or less in the densest crystals. The learned potential PET-MAD, with D3, thins the strained film, relaxes each slab's far face, and searches the placings of a few stored endings. It moves a magnetic metal, and some other magnets, only as a whole, and those thin as a usual metal does. For up to three pairs of endings, DFT then relaxes up to 6 Å on each side of the interface, with the rest of the film rigid, and the same atoms of each slab alone. The values are those of the pair with the highest work of separation less the cost of its two cuts, which is the potential's less what the bare slabs gain in DFT. Band edges are the unstrained bulk crystals' in HSE06, plus spin–orbit shifts from r²SCAN in VASP where an element is as heavy as Cu (in a magnet, only with Se, Br, Te or I). They are lined up by the atoms' potentials in each slab's middle, and followed to the interface along any field there. Where a metal's carriers enter r²SCAN's own bands, they are read just behind the relaxed atoms. The crystals were relaxed once beforehand in VASP's r²SCAN+rVV10, and PET-MAD ranked their faces.", "check_against_measurements": {"summary": "The valence offsets were compared with published measurements on 103 pairs, whatever face was measured, and the conduction offsets on 40, many of them derived from measured gaps. They were 0.91 and 0.93 eV off (root mean square). Half of the valence offsets were within 0.38 eV, but 19 missed by over 1 eV, and the worst by 3.9 eV. Sorted afterwards, those with a face that is said to be made neutral by a partly filled plane, or with a warning of a field, did no better than predicting no change, and those with a gap of over 6 eV were about 1.2 eV off. The work and the dipole are unchecked. About a fifth of the library was added after this comparison: most of its magnets, ordered alloys and semimetals, every crystal of over 24 atoms, and those with Pr, Nd or a noble gas.", "properties": {"valence offset": {"bar": "missed, with a mean error in a change of 0.92 eV, against a bar of 0.35 and 1.76 for predicting no change", "least_change_taken_as_resolved": "0.95 eV"}, "conduction offset": {"bar": "missed, with a mean error in a change of 0.70 eV, against a bar of 0.35 and 1.42 for predicting no change", "least_change_taken_as_resolved": "0.95 eV"}}}, "no_result": "The band edges of bulk GeSb₄Te₇ couldn't be calculated, so no DFT was run on the interface. The electrons did not reach self-consistency.", "run_times": ["structure search with the learned potential PET-MAD and D3 (216 atoms): 585 s on 16 vCPUs (AMD EPYC).", "r²SCAN+rVV10 potentials and edges of a bulk crystal in our DFT code, 2 runs (12 to 24 atoms): 17 to 20 s each on 16 vCPUs (AMD EPYC).", "HSE06 band edges of a bulk crystal in our DFT code (24 atoms): 9 s on 60 vCPUs (AMD EPYC).", "HSE06 band edges of a bulk crystal in our DFT code (12 atoms): 36 s on 16 vCPUs (AMD EPYC)."]}